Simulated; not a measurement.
{"property": "ideal shear strength", "host": "CrSi2", "host_structure": "C40", "load": "shear on (0 0 0 1) along [0 1 -1 0]", "series": ["Ideal strengths of C40 CrSi2", "The ideal strength of C40 crystals in shear on (0 0 0 1) along [0 1 -1 0]"], "definition": "The crystal's (0 0 0 1) planes, whose normal is z, are sheared evenly towards [0 1 -1 0], which is x, with its atoms and the other five stresses relaxed. The ideal strength is the first peak of the true stress against the engineering strain, along a path that keeps the cell's periodicity and the symmetry that the load leaves. It is an upper bound for a crystal with no defects, and real ones usually fail far below it.", "method": "r²SCAN, PBEsol and RPBE each relaxed the crystal and followed its own path, in VASP 6.6.1 (a patched build), in a cell of 9 atoms with 1,152 k-points and Gaussian smearing of 0.1 eV. All values are from plane waves to 600 eV and the PAW datasets Cr_sv_GW and Si. Stresses were corrected for the basis's Pulay stress. An optimiser of ours relaxed whatever the load's symmetry leaves free, until what was left should change the stress by about 1% or 0.02 GPa, though a point, even the peak, can be some 6% high where the crystal is about to give way. The highest point was then nudged, within that symmetry, and relaxed again more tightly. A fall of under 2% or 0.03 GPa isn't counted as a peak. The peak is the highest calculated point, so its strain can be off by half a step, and its stress can be about 2% low. HSE06 is a single point at r²SCAN's peak, on 36 k-points. Its stress is the slope of its energy along that path, with r²SCAN's change to the finer mesh added, so it only estimates its own peak. The runs had no spin, and at the highest stress a start from parallel moments found no lower state. r²SCAN's path was tested near its highest stress, and further back if it was unstable there. The test took the phonons by finite displacements (Phonopy), at the 3 wavevectors of a supercell of 27 atoms with 64 k-points, and long waves in every direction from the elastic constants under that stress. It misses instabilities at other wavevectors, and any that has healed by that strain. Wavevectors are in the conventional cell's reciprocal vectors. Gaps are those on the k-mesh. There is no spin–orbit coupling, zero-point motion or temperature.", "known_errors": "On the cases calculated so far, the main method missed its check against published measurements, most of them taken from abstracts or at second hand: a crystal's lowest limit in shear differed from the stress at an indenter's first pop-in by 38% (1.9 GPa) at the median of 22 crystals, and was the higher in 12, and the order was right in 83% of the pairs whose measurements differ by over 30%. In a sample of cases, a finer k-mesh with less smearing moved most peaks by under 1%, but several metals' by up to 7%. Where a curve pauses, the mesh can also decide whether that pause counts as the first peak, and so change the value severalfold. Single points in a second code, our DFT code, on the same structures gave most peak stresses within 2%, and all over 1 GPa within 6%. Where PBEsol's peak was estimated in the same way as HSE06's, as a test, it missed that functional's own by 1% at the median, but by over 10% in a few cases.", "peak_stress_GPa": {"r2SCAN": 28.0, "PBEsol": 24.6, "RPBE": 23.1, "HSE06": 34.3}, "agreement": "The methods span 11.2 GPa, or 41% of their mean size.", "strain_at_the_peak_percent": {"r2SCAN": 21.0, "PBEsol": 19.2, "RPBE": 20.2}, "how_the_path_ends": {"r2SCAN, PBEsol and RPBE": "The stress passes through a smooth peak."}, "earlier_instability": "In r²SCAN the path becomes unstable at about 20.7% strain and 27.8 GPa, which is 99% of its highest stress, by a long elastic wave that runs along about (0, 0, 1) in x, y and z and moves the atoms along (-1, 0, -0.2). Beyond that the crystal would leave this path. It may fail there, or turn into a less symmetric form that carries more, which wasn't followed.", "peak_stress_over_modulus_under_this_load_r2SCAN": 0.165, "unstrained_crystal": {"space_group": "P6_222 (180)", "conventional_cell_to_which_the_indices_refer": {"r2SCAN": {"a_ang": 4.366, "c_ang": 6.313, "gamma": 120.0}, "PBEsol": {"a_ang": 4.369, "c_ang": 6.318, "gamma": 120.0}, "RPBE": {"a_ang": 4.428, "c_ang": 6.392, "gamma": 120.0}}, "modulus_under_this_load_from_the_elastic_constants_r2SCAN_GPa": 169, "the_same_from_a_parabola_through_the_path's_first_three_points_r2SCAN_GPa": 169, "structure_r2SCAN": {"cell_ang": [[0.0, -4.366, 0.0], [3.781, 2.183, 0.0], [0.0, 0.0, 6.313]], "atoms_ang": ["Cr 0.000 -2.183 3.157", "Cr 1.890 1.091 1.052", "Cr 1.890 -1.091 5.261", "Si 1.256 0.000 3.157", "Si 3.153 -1.095 1.052", "Si 3.153 1.095 5.261", "Si 2.525 -2.183 3.157", "Si 0.628 -1.088 1.052", "Si 0.628 -3.278 5.261"]}}, "path_r2SCAN": {"columns": ["strain_percent", "stress_GPa", "energy_meV_per_atom", "volume_change_percent", "strain_along_z_percent", "the_Cr–Si_bond_that_stretches_most_ang", "gap_eV"], "rows": ["0.0 | 0.0 | 0.0 | 0.0 | 0.0 | 2.454 | 0.57", "1.4 | 2.36 | 1.2 | 0.0 | 0.0 | 2.467 | 0.56", "3.5 | 5.9 | 7.5 | 0.1 | 0.1 | 2.488 | 0.52", "7.0 | 11.7 | 29.7 | 0.2 | 0.3 | 2.526 | 0.4", "10.5 | 17.1 | 66.2 | 0.4 | 0.6 | 2.567 | 0.27", "14.0 | 22.1 | 115.9 | 0.8 | 1.1 | 2.614 | 0.13", "17.5 | 26.1 | 177.1 | 1.3 | 1.8 | 2.662 | 0.0", "21.0 | 28.0 | 246.7 | 1.7 | 2.8 | 2.687 | 0.0", "22.8 | 26.9 | 281.6 | 1.9 | 3.4 | 2.678 | 0.0", "24.5 | 22.5 | 312.3 | 2.2 | 4.0 | 2.62 | 0.0"]}, "tests_of_stability_r2SCAN": {"columns": ["strain_percent", "lowest_phonon", "stiffness_of_the_softest_long_wave_GPa"], "rows": ["14.0 | 5.44 THz at q = (0.667, -0.333, 0) | 118.1", "17.5 | 4.90 THz at Γ | 85.5", "21.0 | 2.00 THz at Γ | -8.2"]}, "path_PBEsol_strain_percent_and_stress_GPa": "0.0 0.0; 1.4 2.23; 3.5 5.56; 7.0 11.0; 10.5 16.0; 14.0 20.5; 17.5 23.8; 19.2 24.6; 21.0 24.4; 24.5 20.2", "path_RPBE_strain_percent_and_stress_GPa": "0.0 0.0; 1.4 2.06; 3.5 5.14; 7.0 10.1; 10.5 14.8; 14.0 18.9; 17.5 22.1; 19.2 22.8; 20.2 23.1; 21.0 22.9; 21.9 22.5; 22.8 21.7; 24.5 18.6", "at_the_highest_stress_r2SCAN": {"space_group": "C2 (5)", "stresses_xx_yy_zz_yz_xz_xy_GPa_tension_positive": [-0.01, -0.04, 0.0, 0.0, 28.0, 0.0], "bonds_in_the_cell_with_their_lengths_unstrained_and_here_ang": ["2 Cr–Si: 2.45 to 2.69", "2 Cr–Si: 2.45 to 2.66", "2 Cr–Si: 2.45 to 2.63", "3 Si–Si: 2.45 to 2.62", "2 Si–Si: 2.45 to 2.49", "2 Cr–Si: 2.45 to 2.48", "2 Cr–Si: 2.52 to 2.55", "9 more sets", "4 Cr–Si: 2.52 to 2.47", "2 Cr–Si: 2.52 to 2.46", "2 Cr–Si: 2.45 to 2.34"], "new_neighbours_ang": ["2 Si–Si: 2.68", "2 Si–Si: 2.76", "2 Cr–Cr: 2.77"], "structure": {"cell_ang": [[0.0, -4.345, 0.0], [3.759, 2.173, 0.0], [1.326, 0.0, 6.489]], "atoms_ang": ["Cr 0.663 -2.212 3.245", "Cr 2.052 1.102 1.080", "Cr 3.032 -1.071 5.409", "Si 1.911 -0.084 3.209", "Si 3.268 -1.041 1.105", "Si 4.322 1.129 5.425", "Si 3.174 -2.257 3.280", "Si 0.762 -1.043 1.064", "Si 1.816 -3.214 5.384"]}}, "gaps_there_on_HSE06's_mesh_eV": {"HSE06": 0.52, "r2SCAN": 0.0}, "run_times": ["r²SCAN relaxation of the crystal, in VASP (9 atoms): 373 s on 32 vCPUs (AMD EPYC).", "r²SCAN relaxations along the path, in VASP, 3 runs (9 atoms): 519 to 1,402 s each on 32 vCPUs (AMD EPYC, Intel Xeon).", "r²SCAN single point at the peak, and a trial of moments, in VASP (9 atoms): 4,481 s on 32 vCPUs (AMD EPYC).", "HSE06 single point at the peak, in VASP (9 atoms): 1,480 s on 32 vCPUs (AMD EPYC).", "r²SCAN single point at the peak, in VASP (9 atoms): 23 s on 32 vCPUs (AMD EPYC).", "r²SCAN phonons and stiffness of the unstrained crystal, in VASP (36 atoms): 6,210 s on 32 vCPUs (AMD EPYC).", "r²SCAN phonons and stiffness of the strained crystal, in VASP, 3 runs (27 atoms): 12,459 to 17,107 s each on 32 vCPUs (AMD EPYC).", "PBEsol relaxation of the crystal, in VASP (9 atoms): 60 s on 32 vCPUs (AMD EPYC).", "PBEsol relaxations along the path, in VASP (9 atoms): 1,193 s on 32 vCPUs (AMD EPYC).", "RPBE relaxation of the crystal, in VASP (9 atoms): 73 s on 32 vCPUs (AMD EPYC).", "RPBE relaxations along the path, in VASP, 2 runs (9 atoms): 617 to 1,422 s each on 32 vCPUs (AMD EPYC, Intel Xeon)."]}